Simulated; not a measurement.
{"series": "Adsorption of the compounds MCl5 on fluorinated wurtzite ZnO(10-10), with 11.9 F per nm²", "what_changes": "the central atom M", "about": "These values are gathered from the members' own records, and the series may have further members that aren't given here. A pair of members is compared in the methods that have both. The methods disagree on it if two put it in opposite orders, each by more than any stated margin, and it's otherwise too close to tell if one is within that margin. Signs are counted likewise. A percentage is null where the mean size is within the margin. Agreement between methods doesn't show that they're right.", "quantities": [{"quantity": "adsorption energy, in eV", "methods_and_checks": ["Plane-wave PAW DFT, with one adsorbate in a periodic slab's cell. A learned potential proposed the poses, r²SCAN+rVV10 relaxed the best, and the other functionals took its lowest structure, which they relaxed again on metals and left as it was elsewhere, so another form may be lower in them. Each value is for the lowest structure found in which the adsorbate stays whole, counted from the clean slab and the free adsorbate, and is negative for binding. A member that reacted in every start, or in effect in its lowest structure, is missing. Reactions weren't searched for and no barrier was calculated, so a member with no remark on a lower product may be only metastable too. Members can also differ in their cell, as each one's coverage shows, and unlike surfaces in their slab's thickness and in how fully they're ended."], "members": [{"member": "MoCl5", "note": "0.7 per nm²; Mo bonded to the surface's O at 1.68 Å, with 1 Mo–Cl bond much stretched, with 4 Zn–O bonds of the slab opened, reaching below the outermost atoms; counted from a metastable form of the clean slab; the search also met a lower product of a reaction, at -2.59 eV in r²SCAN+rVV10; its class is unchecked against measurements; its own record has a doubt", "r²SCAN+rVV10": -2.27, "rev-vdW-DF2": -1.63, "RPBE-D3": -1.63, "HSE06-D3": -2.31, "ωB97M-V": -2.53}, {"member": "TaCl5", "note": "0.7 per nm²; Ta bonded to the surface's F at 1.94 Å, with 1 Zn–F bond of the slab opened; counted from a metastable form of the clean slab; the search also met a lower product of a reaction, at -2.68 eV in r²SCAN+rVV10; its class is unchecked against measurements", "r²SCAN+rVV10": -1.67, "rev-vdW-DF2": -1.22, "RPBE-D3": -1.03, "HSE06-D3": -1.6, "ωB97M-V": -1.64}, {"member": "WCl5", "note": "0.7 per nm²; W bonded to the surface's O at 1.83 Å, with 1 W–Cl bond much stretched, with 1 Zn–O and 1 Zn–F bonds of the slab opened; counted from a metastable form of the clean slab; the search also met a lower product of a reaction, at -2.42 eV in r²SCAN+rVV10; its class is unchecked against measurements; its own record has a doubt", "r²SCAN+rVV10": -2.27, "rev-vdW-DF2": -1.31, "RPBE-D3": -0.82, "HSE06-D3": -2.02, "ωB97M-V": -2.19}], "agreement": {"margin": 0.05, "all methods": {"on_each_member's_sign": {"agree": 3, "disagree": 0}, "on_each_pair's_order": {"agree": 1, "disagree": 1, "too_close_to_tell": 1}}, "rev-vdW-DF2 against r²SCAN+rVV10": {"on_each_member's_sign": {"agree": 3, "disagree": 0}, "on_each_pair's_order": {"agree": 2, "disagree": 0, "too_close_to_tell": 1}, "mean_difference": 0.683, "mean_absolute_difference_as_percent_of_the_mean_size": 33.0, "mean_absolute_difference_in_changes_between_members_as_percent_of_their_mean_size": 85.0}, "RPBE-D3 against r²SCAN+rVV10": {"on_each_member's_sign": {"agree": 3, "disagree": 0}, "on_each_pair's_order": {"agree": 1, "disagree": 1, "too_close_to_tell": 1}, "mean_difference": 0.91, "mean_absolute_difference_as_percent_of_the_mean_size": 44.0, "mean_absolute_difference_in_changes_between_members_as_percent_of_their_mean_size": 135.0}, "HSE06-D3 against r²SCAN+rVV10": {"on_each_member's_sign": {"agree": 3, "disagree": 0}, "on_each_pair's_order": {"agree": 2, "disagree": 0, "too_close_to_tell": 1}, "mean_difference": 0.0933, "mean_absolute_difference_as_percent_of_the_mean_size": 5.8, "mean_absolute_difference_in_changes_between_members_as_percent_of_their_mean_size": 48.3}, "ωB97M-V against r²SCAN+rVV10": {"on_each_member's_sign": {"agree": 3, "disagree": 0}, "on_each_pair's_order": {"agree": 2, "disagree": 0, "too_close_to_tell": 1}, "mean_difference": -0.05, "mean_absolute_difference_as_percent_of_the_mean_size": 6.0, "mean_absolute_difference_in_changes_between_members_as_percent_of_their_mean_size": 56.7}}}]}